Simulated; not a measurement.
{"material": "F-43m NbRuSb(100) on R-3m CuRhO₂(01-12)", "family": "junctions of semiconductors and insulators", "design": {"substrate": "CuRhO2", "film": "NbRuSb", "fit": 1}, "method": "One abrupt interface between two stoichiometric slabs in vacuum, at 0 K, with the film strained to the substrate. Indices are on the axes of each space group's standard setting. Each crystal was relaxed beforehand in r²SCAN+rVV10 in VASP. The learned potential PET-MAD ranked its faces and endings, and with D3 chose the arrangement, and but for magnetic metals and some other magnets set the film's thinning and inner displacements and each slab's far face, which DFT holds as they are. r²SCAN+rVV10 in our DFT code (PAW, 480 eV, dipole correction) relaxed up to 6 Å on each side of the interface, and the same atoms of each slab alone, for up to three pairs of endings. The values are those of the pair with the highest work of separation less the cost of its two cuts, which is the potential's less what the bare slabs gain in DFT. Band edges are those of the unstrained bulk crystals in HSE06, plus any spin–orbit shift from r²SCAN in VASP, lined up by the atoms' potentials in each slab's middle, and followed to the interface along any field there.", "check_against_measurements": {"summary": "The valence offsets were compared with published measurements on 103 pairs, whatever face was measured, and the conduction offsets on 40, many of them derived from measured gaps. They were 0.91 and 0.93 eV off (root mean square). Half of the valence offsets were within 0.38 eV, but 19 missed by over 1 eV, and the worst by 3.9 eV. Sorted afterwards, those with a face that is said to be made neutral by a partly filled plane, or with a warning of a field, did no better than predicting no change, and those with a gap of over 6 eV were about 1.2 eV off. The work and the dipole are unchecked. About a fifth of the library was added after this comparison: most of its magnets, ordered alloys and semimetals, every crystal of over 24 atoms, and those with Pr, Nd or a noble gas.", "properties": {"valence offset": {"bar": "missed, with a mean error in a change of 0.92 eV, against a bar of 0.35 and 1.76 for predicting no change", "least_change_taken_as_resolved": "0.95 eV"}, "conduction offset": {"bar": "missed, with a mean error in a change of 0.70 eV, against a bar of 0.35 and 1.42 for predicting no change", "least_change_taken_as_resolved": "0.95 eV"}}}, "known_limit": "Our DFT code often warns that a k-mesh, which is shifted off Γ, lacks the crystal's symmetry. For 107 bulk crystals with that warning, the HSE06 gaps were within 0.1 eV of VASP's. Its effect on the slabs is untested.", "warnings": ["Nothing tests how far the two crystals would react in time, or whether this interface could be grown. Other faces, endings or oxygen contents can give very different values."], "caution": "Some of these results are doubtful; see the notes after them.", "substrate": {"formula": "CuRhO2", "space_group": "R-3m", "lattice_lengths_A": [3.072, 3.072, 17.074], "face": "(01-12)", "cells_in_the_ending": 1, "outer_planes_before_relaxing": "O, CuRh at 0.5 Å, O at 1.1 Å, O at 2.5 Å", "on_the_relaxed_bare_face": "each element's outermost atom lies at a depth of 0.0 Å for O, 0.5 Å for Rh and 0.6 Å for Cu", "hse06_gap_eV": 2.29, "r2scan_rvv10_gap_without_spin_orbit_coupling_eV": 1.0, "spin_orbit_coupling_included": true, "bare_ionisation_energy_eV": 5.81, "bare_electron_affinity_eV": 3.52}, "film": {"formula": "NbRuSb", "space_group": "F-43m", "lattice_lengths_A": [6.15, 6.15, 6.15], "face": "(100)", "cells_in_the_ending": 2, "outer_planes_before_relaxing": "Ru, Nb₂Sb₂ at 1.5 Å", "on_the_relaxed_bare_face": "each element's outermost atom lies at a depth of 0.0 Å for Ru, 1.1 Å for Sb and 1.3 Å for Nb", "note": "The lattice lengths are the unstrained crystal's, and the bare levels the strained film's.", "hse06_gap_eV": 0.99, "r2scan_rvv10_gap_without_spin_orbit_coupling_eV": 0.56, "spin_orbit_coupling_included": true, "bare_ionisation_energy_eV": 4.52, "bare_electron_affinity_eV": 3.53}, "fit": "2 cells of NbRuSb(100) on 2 of CuRhO₂(01-12), with [001] along [01-1-1], in 36.6 Å² and 120 atoms; the film is strained by −0.1% and −3.1% in the plane and +1.6% along its normal", "values": {"valence_offset_eV": 0.77, "conduction_offset_eV": -0.53, "work_of_separation_J_per_m2": 2.32, "shortest_distance_across_A": 2.15, "interface_dipole_eV": -0.52, "alignment": "straddling (type I), with the lower conduction edge in NbRuSb and the higher valence edge in NbRuSb"}, "standard_errors": {}, "definitions": {"valence_offset_eV": "The film's valence edge less the substrate's.", "conduction_offset_eV": "The film's conduction edge less the substrate's.", "work_of_separation_J_per_m2": "The energy to part the interface into two relaxed slabs, with the film still strained.", "shortest_distance_across_A": "The shortest distance between an atom of the substrate and one of the film.", "interface_dipole_eV": "How far joining raises the film's levels against the substrate's, from where a common vacuum level puts them."}, "search": ["the learned potential PET-MAD, with D3's dispersion, relaxed 32 placings, and has a work of separation of 2.25 J/m² for this one", "CuRhO₂ ends, before relaxing and in one cell of its face, in O, CuRh at 0.5 Å, O at 1.1 Å, O at 2.5 Å", "NbRuSb(100) is made neutral by a partly filled outer plane, and ends, before relaxing and in 2 cells of its face, in Ru, Nb₂Sb₂ at 1.5 Å"], "other_endings": [], "bonding": "shortest distance across 2.15 Å (Nb–O, the film's atom first); contacts within 1.17 times their covalent radii and 0.7 Å of both atoms' shortest: Nb–O 2.7 per nm² at 2.15 Å, Ru–O 2.7 per nm² at 2.16 Å, Ru–Cu 2.7 per nm² at 2.44 Å, Nb–Rh 2.7 per nm² at 2.58 Å, Sb–Rh 5.5 per nm² at 2.83–3.28 Å", "structure": {"cell_A": [[0.0, 5.961, 0.0], [-6.144, 0.0, 0.0], [0.0, 0.0, 60.48]], "symbols": "O Cu Rh O O Cu Rh O O Cu Rh O O Cu Rh O O Cu Rh O O Cu Rh O O Cu Rh O O Cu Rh O O Cu Rh O O Cu Rh O O Cu Rh O O Cu Rh O O Cu Rh O O Cu Rh O O Cu Rh O O Cu Rh O O Cu Rh O O Cu Rh O Ru Nb Sb Nb Sb Ru Ru Nb Sb Nb Sb Ru Ru Nb Sb Nb Sb Ru Ru Nb Sb Nb Sb Ru Ru Nb Sb Nb Sb Ru Ru Nb Sb Nb Sb Ru Ru Nb Sb Nb Sb Ru Ru Nb Sb Nb Sb Ru", "substrate_atoms": 72, "positions_from_the_learned_potential_A": [[-3.08, 1.34, 6.97], [-3.08, 5.63, 7.63], [-1.54, 2.52, 7.44], [-3.08, 3.83, 7.96], [-1.54, 2.16, 9.4], [-1.53, 0.38, 9.86], [-3.07, 3.39, 9.95], [-1.54, 4.62, 10.5], [-3.07, 2.96, 11.96], [-3.07, 1.21, 12.51], [-1.54, 4.19, 12.51], [-3.07, 5.43, 13.05], [-1.54, 3.75, 14.5], [-1.54, 2.0, 15.05], [-3.07, 4.98, 15.05], [-1.54, 0.26, 15.59], [-3.07, 4.54, 17.04], [-3.07, 2.8, 17.59], [-1.54, 5.78, 17.59], [-3.07, 1.05, 18.13], [-1.54, 5.33, 19.58], [-1.54, 3.59, 20.13], [-3.07, 0.61, 20.13], [-1.54, 1.84, 20.67], [-0.0, 0.16, 22.12], [-3.07, 4.38, 22.67], [-1.54, 1.4, 22.67], [-3.07, 2.63, 23.21], [-1.53, 0.94, 24.66], [-1.5, 5.14, 25.14], [-3.07, 2.21, 25.19], [-1.52, 3.42, 25.73], [-6.07, 1.66, 27.25], [-3.26, 5.74, 26.88], [-1.48, 2.87, 27.83], [-3.01, 4.19, 28.05], [-0.0, 1.34, 6.97], [-0.0, 5.63, 7.63], [-4.61, 2.52, 7.44], [-0.0, 3.83, 7.96], [-4.61, 2.16, 9.4], [-4.61, 0.38, 9.86], [-0.0, 3.39, 9.95], [-4.61, 4.62, 10.5], [-6.14, 2.96, 11.96], [-6.14, 1.21, 12.51], [-4.61, 4.19, 12.51], [-6.14, 5.43, 13.05], [-4.61, 3.75, 14.5], [-4.61, 2.0, 15.05], [-6.14, 4.98, 15.05], [-4.61, 0.26, 15.59], [-6.14, 4.54, 17.04], [-6.14, 2.8, 17.59], [-4.61, 5.78, 17.59], [-6.14, 1.05, 18.13], [-4.61, 5.33, 19.58], [-4.61, 3.59, 20.13], [-6.14, 0.61, 20.13], [-4.61, 1.84, 20.67], [-3.07, 0.16, 22.12], [-6.14, 4.38, 22.67], [-4.61, 1.4, 22.67], [-6.14, 2.63, 23.21], [-4.61, 0.95, 24.65], [-4.68, 5.13, 25.01], [-6.13, 2.18, 25.22], [-4.62, 3.44, 25.63], [-3.08, 1.7, 27.16], [-6.11, 5.82, 27.69], [-4.55, 2.82, 28.0], [-6.14, 4.13, 28.47], [-5.53, 3.2, 53.51], [-0.82, 1.81, 52.16], [-1.11, 4.87, 52.46], [-4.12, 4.59, 52.16], [-3.82, 1.53, 52.46], [-2.46, 3.2, 50.72], [-5.54, 0.22, 50.7], [-3.99, 1.7, 49.19], [-4.0, 4.68, 49.14], [-0.94, 4.7, 49.19], [-0.93, 1.72, 49.14], [-5.53, 3.2, 47.62], [-2.46, 0.22, 47.62], [-0.93, 1.71, 46.05], [-0.93, 4.69, 46.05], [-4.0, 4.69, 46.05], [-4.0, 1.71, 46.05], [-2.46, 3.2, 44.49], [-5.53, 0.22, 44.49], [-4.0, 1.71, 42.93], [-4.0, 4.69, 42.93], [-0.93, 4.69, 42.93], [-0.93, 1.71, 42.93], [-5.53, 3.2, 41.37], [-2.46, 0.22, 41.37], [-0.93, 1.71, 39.81], [-0.93, 4.69, 39.8], [-4.0, 4.69, 39.81], [-4.0, 1.71, 39.8], [-2.46, 3.2, 38.24], [-5.53, 0.22, 38.24], [-4.0, 1.71, 36.68], [-4.0, 4.69, 36.68], [-0.93, 4.69, 36.68], [-0.93, 1.71, 36.68], [-5.53, 3.2, 35.12], [-2.46, 0.22, 35.12], [-0.93, 1.7, 33.56], [-0.92, 4.69, 33.55], [-3.99, 4.69, 33.61], [-4.01, 1.7, 33.55], [-2.43, 3.14, 32.05], [-5.56, 0.24, 31.98], [-3.98, 1.7, 30.32], [-4.03, 4.59, 30.67], [-0.85, 4.61, 30.37], [-0.95, 1.71, 30.38], [-2.47, 5.92, 29.16]], "relaxed_positions_A": [[-3.08, 1.34, 6.97], [-3.08, 5.63, 7.63], [-1.54, 2.52, 7.44], [-3.08, 3.83, 7.96], [-1.54, 2.16, 9.4], [-1.53, 0.38, 9.86], [-3.07, 3.39, 9.95], [-1.54, 4.62, 10.5], [-3.07, 2.96, 11.96], [-3.07, 1.21, 12.51], [-1.54, 4.19, 12.51], [-3.07, 5.43, 13.05], [-1.54, 3.75, 14.5], [-1.54, 2.0, 15.05], [-3.07, 4.98, 15.05], [-1.54, 0.26, 15.59], [-3.07, 4.54, 17.04], [-3.07, 2.8, 17.59], [-1.54, 5.78, 17.59], [-3.07, 1.05, 18.13], [-1.54, 5.33, 19.58], [-1.54, 3.59, 20.13], [-3.07, 0.61, 20.13], [-1.54, 1.84, 20.67], [0.0, 0.16, 22.12], [-3.07, 4.38, 22.67], [-1.54, 1.4, 22.67], [-3.07, 2.63, 23.21], [-1.53, 0.91, 24.66], [-1.5, 5.11, 25.16], [-3.07, 2.19, 25.2], [-1.52, 3.38, 25.77], [-6.05, 1.61, 27.23], [-3.31, 5.68, 26.87], [-1.47, 2.83, 27.82], [-3.0, 4.16, 28.03], [-0.0, 1.34, 6.97], [-0.0, 5.63, 7.63], [-4.61, 2.52, 7.44], [-0.0, 3.83, 7.96], [-4.61, 2.16, 9.4], [-4.61, 0.38, 9.86], [-0.0, 3.39, 9.95], [-4.61, 4.62, 10.5], [-6.14, 2.96, 11.96], [-6.14, 1.21, 12.51], [-4.61, 4.19, 12.51], [-6.14, 5.43, 13.05], [-4.61, 3.75, 14.5], [-4.61, 2.0, 15.05], [-6.14, 4.98, 15.05], [-4.61, 0.26, 15.59], [-6.14, 4.54, 17.04], [-6.14, 2.8, 17.59], [-4.61, 5.78, 17.59], [-6.14, 1.05, 18.13], [-4.61, 5.33, 19.58], [-4.61, 3.59, 20.13], [-6.14, 0.61, 20.13], [-4.61, 1.84, 20.67], [-3.07, 0.16, 22.12], [-6.14, 4.38, 22.67], [-4.61, 1.4, 22.67], [-6.14, 2.63, 23.21], [-4.61, 0.94, 24.63], [-4.69, 5.1, 24.98], [-6.12, 2.16, 25.22], [-4.62, 3.42, 25.62], [-3.09, 1.63, 27.14], [-6.13, 5.79, 27.66], [-4.53, 2.77, 28.02], [-6.16, 4.13, 28.46], [-5.52, 3.27, 53.54], [-0.81, 1.88, 52.18], [-1.1, 4.95, 52.48], [-4.11, 4.66, 52.18], [-3.81, 1.6, 52.48], [-2.45, 3.27, 50.74], [-5.53, 0.29, 50.72], [-3.98, 1.77, 49.21], [-3.99, 4.75, 49.16], [-0.93, 4.77, 49.21], [-0.92, 1.79, 49.16], [-5.53, 3.27, 47.64], [-2.45, 0.29, 47.64], [-0.92, 1.78, 46.08], [-0.92, 4.76, 46.07], [-3.99, 4.76, 46.08], [-3.99, 1.78, 46.07], [-2.45, 3.27, 44.51], [-5.53, 0.29, 44.51], [-3.99, 1.78, 42.95], [-3.99, 4.76, 42.95], [-0.92, 4.76, 42.95], [-0.92, 1.78, 42.95], [-5.53, 3.27, 41.39], [-2.45, 0.29, 41.39], [-0.92, 1.78, 39.83], [-0.92, 4.76, 39.83], [-3.99, 4.76, 39.83], [-3.99, 1.78, 39.83], [-2.45, 3.27, 38.26], [-5.53, 0.29, 38.26], [-3.99, 1.78, 36.7], [-3.99, 4.76, 36.7], [-0.92, 4.76, 36.7], [-0.92, 1.78, 36.7], [-5.53, 3.27, 35.14], [-2.45, 0.29, 35.14], [-0.92, 1.77, 33.57], [-0.91, 4.76, 33.56], [-3.98, 4.76, 33.61], [-4.01, 1.77, 33.57], [-2.43, 3.21, 32.06], [-5.55, 0.32, 31.97], [-3.97, 1.76, 30.32], [-4.05, 4.64, 30.66], [-0.86, 4.69, 30.36], [-0.99, 1.77, 30.4], [-2.43, 5.93, 29.14]], "largest_force_eV_per_A": 0.023}, "notes_on_the_results": {"warnings": ["Alone, the slab of NbRuSb has states deep in its gap, as a face that isn't fully reconstructed does. Its bare levels, the dipole and the work may therefore be far from a real surface's, and so may the line-up where the crystals hardly bond.", "The joined cell has next to no gap in r²SCAN, so the offsets depend on how the states there are filled."]}, "run_times": ["structure search with the learned potential PET-MAD and D3 (120 atoms): 222 s on 16 vCPUs (AMD EPYC).", "r²SCAN+rVV10 potentials and edges of a bulk crystal in our DFT code, 2 runs (3 to 4 atoms): 7 s each on 16 vCPUs (AMD EPYC, Intel Xeon).", "HSE06 band edges of a bulk crystal in our DFT code, 2 runs (3 to 4 atoms): 7 to 9 s each on 16 vCPUs (AMD EPYC).", "r²SCAN+rVV10 relaxation of a slab in our DFT code, 3 runs (48 to 120 atoms): 60 to 797 s each on 16 vCPUs (AMD EPYC).", "r²SCAN+rVV10 single point of a slab in our DFT code, 3 runs (48 to 120 atoms): 43 to 258 s each on 16 vCPUs (AMD EPYC, Intel Xeon)."]}